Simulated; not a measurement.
{"property": "how strain changes a point defect's energies", "host": "zinc-blende GaP", "formula": "GaP", "defect": "Mg on a site of Ga paired with Te on a site of P", "symbol": "Mg_Ga–Te_P", "method": "Plane-wave PAW DFT, in a supercell of 256 sites with one k-point away from Γ, Gaussian smearing of 0.01 eV and no symmetry, at 0 K and without vibrations, dispersion or spin–orbit coupling. Each charge starts from its own lowest site, structure and spin, which a search of many sites, rebonded shapes and random moves had found in r²SCAN and HSE06, without strain and with an older build. HSE06 relaxed the atoms to 0.005 eV/Å without strain, and to 0.01 at each strain of the series. DD-r²SCAN and r²SCAN each moved the atoms again, without strain. Each method has its own lattice and elastic constants, and its cutoff's middle is 390 eV in HSE06, 450 eV in DD-r²SCAN and 450 eV in r²SCAN. DD-r²SCAN is a dielectric-dependent global hybrid on r²SCAN, whose 10.7% of exact exchange is the inverse of r²SCAN's optical permittivity. G₀W₀ gives only the slope of the host's gap, on r²SCAN's orbitals and lattice and among 6×6×6 k-points. Each relaxed cell was searched for lower electronic states. A strained one starts from the unstrained structure and magnetic order, so another form may come lower under strain. Dipoles come from the stress less the perfect supercell's, averaged over the defect's own symmetry.", "known_error": "Against measurements, and as a share of their mean size, HSE06 missed the volumes of 12 dopants in Si, Ge, GaAs and diamond by 20% on average, the pressure shifts of 16 levels in Si, Ge, GaAs and InP by 19%, and the traceless dipoles of 6 defects in Si and diamond by 26%, with every clear sign right. Most of those levels' shifts are largely the band's own. No other host was checked, and so no oxide or nitride.", "definitions": "Strain and stress are positive in tension. The conventional cell's a lies along x and its b in the plane of x and y, and tensors are listed as xx, yy, zz, yz, xz and xy. The elastic dipole is minus the formation energy's slope in the strain, with the atoms' chemical potentials fixed. The relaxation volume is that energy's slope in the pressure, where 1 Å³ is 6.24 meV/GPa. It's the crystal's change of volume at a fixed number of sites. An atom's listed neighbours are only its nearest, and may leave out bonds that are over about a tenth longer. Under biaxial strain the crystal is a film on the named plane with a free face, and under uniaxial stress a bar along the named direction with free sides, both by linear elasticity. Slopes are for the printed orientation under each equivalent plane or direction. The series takes at each sign the one that lowers the energy most, as if the defect could turn.", "notes": [], "host_crystal": {"space_group": "F-43m", "a_b_c_Å": {"HSE06": [5.465, 5.465, 5.465], "DD-r²SCAN": [5.444, 5.444, 5.444], "r²SCAN": [5.452, 5.452, 5.452]}, "volume_per_atom_Å3": {"HSE06": 20.4, "DD-r²SCAN": 20.17, "r²SCAN": 20.26}, "bulk_modulus_GPa": {"HSE06": 88, "DD-r²SCAN": 91, "r²SCAN": 88}, "elastic_constants_in_HSE06_GPa": {"C11": 142, "C12": 61, "C44": 72}, "band_gap_eV": {"HSE06": 2.27, "DD-r²SCAN": 2.35, "r²SCAN": 1.85}, "gap_under_pressure_meV_per_GPa": {"HSE06": -20.1, "DD-r²SCAN": -17.8, "r²SCAN": -19.1, "G₀W₀": -13.3}}, "states": [{"charge": 0, "net_spin_μB": 0, "structure_in_HSE06": {"point_group_within_0.04_Å": "3m", "in_words": "One Mg has 3 P at 2.43 Å and 1 Te at 2.72 Å, and lies 0.31 Å from a site of Ga, which in the perfect crystal has 4 neighbours at a mean 2.37 Å. One Te has 3 Ga at 2.62 Å and 1 Mg at 2.72 Å, and lies on a site of P, which in the perfect crystal has 4 neighbours at a mean 2.37 Å.", "nearest_atoms_Å": ["Te 0.79 0.79 -0.79", "Mg -0.79 -0.79 0.79", "P -2.06 -2.06 -0.85", "P 0.85 -2.06 2.06", "P -2.06 0.85 2.06", "Ga 2.28 2.28 0.75", "Ga 2.28 -0.75 -2.28", "Ga -0.75 2.28 -2.28"]}, "Bader_charges_and_volumes_in_HSE06": "Mg +1.59 e and 6.4 Å³; Te -0.78 e and 37.1 Å³; the perfect host's Ga +0.97 e and 14.6 Å³; the perfect host's P -0.97 e and 26.2 Å³", "elastic_dipole_eV": {"HSE06": [11.5, 11.5, 11.5, 0.9, 0.9, -0.9], "DD-r²SCAN": [12.1, 12.1, 12.1, 1.0, 1.0, -1.0], "r²SCAN": [11.9, 11.9, 11.9, 0.9, 0.9, -0.9]}, "relaxation_volume_Å3": {"HSE06": 21.1, "DD-r²SCAN": 21.3, "r²SCAN": 21.6}, "slopes_of_the_formation_energy": {"meV_per_%_of_biaxial_strain": {"(0 0 1), (0 1 0), (1 0 0)": {"HSE06": -132, "DD-r²SCAN": -138, "r²SCAN": -136}}, "meV_per_%_of_strain_under_uniaxial_stress": {"[1 1 0], [1 0 -1], [0 1 -1]": {"HSE06": -55, "DD-r²SCAN": -58, "r²SCAN": -57}, "[1 -1 0], [0 1 1], [1 0 1]": {"HSE06": -74, "DD-r²SCAN": -78, "r²SCAN": -77}}}}], "agreement_of_the_methods": "Each of the defect's volumes and slopes has 3 methods. Of the 4 that aren't close to zero, they agree on every sign, and their range is a median 5% of the largest size.", "series_in_HSE06": {"hydrostatic_pressure": {"volume_change_%": [-1.5, 0.0, 1.5], "pressure_GPa": [1.36, 0.0, -1.27], "band_gap_eV": [2.246, 2.271, 2.295], "charge_0": {"change_in_formation_energy_meV": [175, 0, -171], "mean_distance_from_Mg_to_its_3_nearest_P_Å": [2.42, 2.432, 2.446], "mean_distance_from_Te_to_its_3_nearest_Ga_Å": [2.605, 2.617, 2.629]}}, "biaxial_strain_on_(0 0 1)_unless_another_is_named": {"strain_%": [-2.0, -1.0, 0.0, 1.0, 2.0], "stress_GPa": [-3.21, -1.55, 0.0, 1.46, 2.82], "volume_change_per_unit_strain": 1.14, "band_gap_eV": [2.046, 2.16, 2.271, 2.114, 1.959], "charge_0": {"change_in_formation_energy_meV": [257, 130, 0, -134, -270], "mean_distance_from_Mg_to_its_3_nearest_P_Å": [2.414, 2.423, 2.432, 2.443, 2.453], "mean_distance_from_Te_to_its_3_nearest_Ga_Å": [2.6, 2.608, 2.617, 2.626, 2.635]}}, "uniaxial_stress_along_[1 1 0]_unless_another_is_named": {"strain_%": [-1.0, 0.0, 1.0], "stress_GPa": [-1.5, 0.0, 1.44], "volume_change_per_unit_strain": 0.56, "band_gap_eV": [2.175, 2.271, 2.183], "charge_0": {"direction": ["[1 1 0]", null, "[1 -1 0]"], "change_in_formation_energy_meV": [54, 0, -75], "mean_distance_from_Mg_to_its_3_nearest_P_Å": [2.429, 2.432, 2.439], "mean_distance_from_Te_to_its_3_nearest_Ga_Å": [2.614, 2.617, 2.623]}}}, "run_times": ["HSE06 relaxation and search for lower states of the perfect supercell, in the DFT code (256 atoms): 56 s on one H200.", "HSE06 relaxation and search for lower states, in the DFT code (256 atoms): 78 s on one H100.", "HSE06 relaxations and searches for lower states under strain of the perfect supercell, in the DFT code, 3 runs (256 atoms): 96 to 100 s each on one H200.", "HSE06 relaxations and searches for lower states under strain of the perfect supercell, in the DFT code (256 atoms): 179 s on one H100.", "HSE06 relaxations and searches for lower states under strain, in the DFT code (256 atoms): 513 s on one H100.", "DD-r²SCAN relaxation and search for lower states of the perfect supercell, in the DFT code (256 atoms): 72 s on one H100.", "DD-r²SCAN relaxation and search for lower states, in the DFT code (256 atoms): 87 s on one H100.", "r²SCAN relaxation and search for lower states of the perfect supercell, in the DFT code (256 atoms): 176 s on 32 vCPUs (AMD EPYC).", "r²SCAN relaxation and search for lower states, in the DFT code (256 atoms): 292 s on 32 vCPUs (AMD EPYC 9755)."]}